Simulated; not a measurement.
{"formula": "YRhSbO", "space_group": "P4/nmm", "property": "plasma frequency and Fermi velocity", "method": {"name": "r²SCAN", "program": "The DFT code and BoltzTraP2 26.3.1", "known_error": "In our tests on 28 metals, its plasma frequencies missed the measured ones by 13% in the median and were mostly too high, most of all in the magnets Fe and FeSn, at 1.7 and 2.6 times the measured."}, "notes": ["BoltzTraP2 interpolated the bands from 858 irreducible k-points. The sums over the Fermi surface are at 300 K, without spin–orbit coupling. The plasma frequency is Drude's, unscreened. All electrons are taken to have one mean free path λ, which isn't calculated. Correlations that make electrons heavier are left out."], "values": {"plasma_frequency_eV": 3.17, "rms_fermi_velocity_1e5_m_per_s": 4.18, "resistivity_times_mean_free_path_1e-16_ohm_m2": 22.5, "lowest_plasma_frequency_eV": 0.65, "highest_plasma_frequency_eV": 3.85, "resistivity_times_mean_free_path_along_best_axis_1e-16_ohm_m2": 15.3, "resistivity_times_mean_free_path_along_worst_axis_1e-16_ohm_m2": 444}, "structure": {"origin_choice": 2, "cell": {"a": 4.1, "c": 8.706}, "sites": [["Y", "2c", 0.25, 0.25, 0.3843], ["Rh", "2a", 0.75, 0.25, 0], ["Sb", "2c", 0.25, 0.25, 0.8214], ["O", "2b", 0.75, 0.25, 0.5]], "relaxed_in": "r²SCAN", "starting_structure": "a guess, made by putting other elements into a known structure and scaling its cell"}, "ground_state": {"method": "r²SCAN", "program": "dft", "energy_above_hull_meV_per_atom": 99, "magnetic_order": "none"}, "notes_on_the_results": {"notes": ["The plasma frequency is 3.85 eV in the ab plane and 0.65 along c, with a root mean square of 3.17. On their own k-mesh, these sums have 0.40 states per eV and atom at the Fermi level.", "The resistivity times λ is 15.3 × 10⁻¹⁶ Ω m² in the ab plane and 444 along c, with a harmonic mean of 22.5."]}, "run_times": {"this_property": ["r²SCAN single point with band energies, 2 runs (8 atoms, 294 k-points): 10 s (bands at 147 k-points) and 12 s (bands at 60 k-points) on 4 vCPUs (AMD EPYC).", "r²SCAN single point with band energies, 5 runs (8 atoms, 294 k-points): from 9 s (bands at 354 k-points) to 16 s (bands at 858 k-points) on 16 vCPUs (AMD EPYC), summing to 57 s.", "BoltzTraP2, band interpolation and Boltzmann transport, 4 runs (8 atoms, 4 bands): from 3 s (60 irreducible k-points) to 8 s (858 irreducible k-points) on 4 vCPUs (AMD EPYC), summing to 18 s.", "Together these used 18 vCPU-minutes."]}}